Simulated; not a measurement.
{"formula": "La5Ni2Ga3", "space_group": "Cmcm", "property": "plasma frequency and Fermi velocity", "method": {"name": "r²SCAN", "program": "The DFT code and BoltzTraP2 26.3.1", "known_error": "In our tests on 28 metals, its plasma frequencies missed the measured ones by 13% in the median and were mostly too high, most of all in the magnets Fe and FeSn, at 1.7 and 2.6 times the measured."}, "notes": ["BoltzTraP2 interpolated the bands from 1400 irreducible k-points. The sums over the Fermi surface are at 300 K, without spin–orbit coupling. The plasma frequency is Drude's, unscreened. All electrons are taken to have one mean free path λ, which isn't calculated. Correlations that make electrons heavier are left out."], "structure": {"cell": {"a": 14.131, "b": 6.825, "c": 10.329}, "sites": [["La", "4c", 0, 0.1089, 0.25], ["La", "8e", 0.375, 0, 0], ["La", "8g", 0.2117, 0.7628, 0.25], ["Ni", "8f", 0, 0.1658, 0.5627], ["Ga", "4c", 0, 0.6096, 0.25], ["Ga", "8e", 0.149, 0, 0]], "relaxed_in": "r²SCAN", "starting_structure": "a guess, made by putting other elements into another crystal's structure, and relaxing or resizing it with learned potentials"}, "values": {"plasma_frequency_eV": 1.96, "rms_fermi_velocity_1e5_m_per_s": 2.0, "resistivity_times_mean_free_path_1e-16_ohm_m2": 27.8, "lowest_plasma_frequency_eV": 1.72, "highest_plasma_frequency_eV": 2.24, "resistivity_times_mean_free_path_along_best_axis_1e-16_ohm_m2": 22.3, "resistivity_times_mean_free_path_along_worst_axis_1e-16_ohm_m2": 33.9}, "ground_state": {"method": "r²SCAN", "program": "dft", "energy_above_hull_meV_per_atom": 0, "magnetic_order": "none"}, "notes_on_the_results": {"notes": ["The plasma frequency is 2.24 eV along c, 1.87 along a and 1.72 along b, with a root mean square of 1.96. On their own k-mesh, these sums have 0.91 states per eV and atom at the Fermi level.", "The resistivity times λ is 22.3 × 10⁻¹⁶ Ω m² along c, 29.7 along a and 33.9 along b, with a harmonic mean of 27.8."]}, "run_times": {"this_property": ["r²SCAN single point with band energies, 10 runs (20 atoms, 96 k-points): from 30 s (bands at 40 k-points) to 2.9 min (bands at 700 k-points) on 16 vCPUs, summing to 14 min.", "BoltzTraP2, band interpolation and Boltzmann transport, 5 runs (20 atoms, 12 bands): from 2 s (40 irreducible k-points) to 12 s (1,400 irreducible k-points) on 4 vCPUs (AMD EPYC), summing to 24 s.", "Together these used 3.9 vCPU-hours."]}}